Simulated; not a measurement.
{"property": "nucleation of a metal on a surface: a small cluster, flat against heaped", "metal": "Cu", "atoms": 4, "substrate": "bare Ge(100), with buckled dimers (p(2×2))", "series": ["Cu clusters on bare Ge(100), with buckled dimers (p(2×2)), by the number of atoms", "Clusters of 4 atoms on bare Ge(100), with buckled dimers (p(2×2)), by the metal", "Clusters of 4 Cu atoms, by the substrate"], "slab": "The slab was cut from the bulk crystal, with 7 atomic layers and an H-capped back. The lowest 2 layers and their H are held. Its cell has 72 atoms. The p(2×2) buckling stands in for the real face's closely related c(4×2).", "method": "Plane-wave PAW DFT, with a dipole correction, a 2×2 k-mesh shifted off Γ and 0.03 eV of Gaussian smearing, from which the energies are extrapolated to none. r²SCAN+rVV10 (cutoff 510 eV) chose the structures. PBEsol (510 eV) and rev-vdW-DF2 (510 eV) relaxed those again wherever they give a value, with no wider search. All are on r²SCAN+rVV10's lattice. HSE06+D3(BJ) (510 eV) gives single points on r²SCAN+rVV10's structures. In the DFT code each final energy had a search for lower electronic states with collinear spins, which doesn't try every magnetic order. There is no spin–orbit, zero-point or thermal term, and no vibrations were calculated. The free atom is in each method's lowest state, which needn't be the real atom's.", "search": "The learned potentials PET-MAD-S v1.6.0 and PET-OMat-S v1.0.0 (with D3) and a third one relaxed 542 random, grown and altered starts, some of them as deep as the lone adatom, and any that split or came within 4.3 Å of its periodic image was dropped. r²SCAN+rVV10 at 450 eV on a 1×1 k-mesh shifted off Γ began to relax 46 of their low structures, and went on with 8, of which 3 had the full settings. A potential also chose some of the relaxations' steps, but every structure here ends on DFT's own forces (at most 0.06 eV/Å, or 0.08 in the other relaxed methods). The lone adatom was relaxed from a structure that another search had found. In rev-vdW-DF2 the lone adatom is a lower one, at another site or spin than the one that is printed, from a separate search for its diffusion in the same cell. The clusters had no such search, so that is left out of the agreement on the binding's sign.", "definitions": "A cluster is heaped if an atom sits on top of others, or stands over 1.2 Å above one and clearly further from the slab, so an upright one counts. Any other is called flat, and can be tilted, puckered or even three-dimensional. Either may be a saddle. One under which a bond of the slab has parted counts apart, as reacted. Reactions, alloying and defects weren't searched for. But for their difference, the energies are of the lower of flat and heaped, and a positive binding is a gain.", "known_errors": "This method missed our own marks against measurements. In r²SCAN+rVV10, dimers' binding on metals had a median error of 47% (0.09 eV; always guessing the measured median gives 34%), too strong in 6 of 14, with the right sign in 10 of 11 changes over 0.1 eV. Lone atoms' binding, nearly all on metals, had a median error of 26% (0.53 eV; always guessing the measured median gives 15%), too strong in 21 of 26, with the right sign in 48 of 62 changes over 0.1 eV. Whether the flat cluster of six is the lower gave the observed wetting in 50 of 59 pairs, and wrongly said 'wets' in 9 and 'does not wet' in 0, while guessing that metals alone are wetted gets 50. No nitride, silica or passivated face was among these. A search of twice the effort from another seed, on 25 random pairs of this sort, ended over 0.1 eV lower for 8 of 129 structures and as much higher for 1 (by at most 1.2 eV, or 11% of that one's binding against free atoms). It found 6 forms that the first hadn't, and missed 3. With a denser mesh (and a metal one layer thicker) or a wider sheet, the binding per atom of 12 clusters of four against free atoms moved by at most 0.09 eV (2%). Heaped less flat moved by at most 0.11 eV (10% of its mean size), but for one case whose new search missed the lowest heap, by 2.0 eV.", "doubts": ["Some of these results are doubtful; see the notes after them."], "note": "Its heaped form reaches 2.3 Å deeper than the flat one, into the surface or a hollow of it, and so isn't a mound on top.", "energies_eV": {"heaped less flat, for the whole cluster (positive if flat is lower)": {"r²SCAN+rVV10": 0.26, "PBEsol": -0.05, "HSE06+D3(BJ)": 0.13}, "binding per atom, against lone adatoms": {"r²SCAN+rVV10": -0.06, "PBEsol": -0.25, "rev-vdW-DF2": -0.14, "HSE06+D3(BJ)": 0.1}, "binding of the last atom, against a lone adatom": {"r²SCAN+rVV10": 0.09, "PBEsol": -0.46, "rev-vdW-DF2": -0.32}, "energy per atom over the bulk metal": {"r²SCAN+rVV10": 0.75, "PBEsol": 0.73, "rev-vdW-DF2": 0.66}, "binding per atom, against free atoms": {"r²SCAN+rVV10": 3.38, "PBEsol": 3.34, "rev-vdW-DF2": 2.94, "HSE06+D3(BJ)": 2.93}, "binding against two clusters, of 2 and 2 atoms": {"r²SCAN+rVV10": -0.2, "PBEsol": -0.78, "rev-vdW-DF2": -0.17, "HSE06+D3(BJ)": -0.21}}, "agreement_on_the_sign": {"heaped less flat, for the whole cluster (positive if flat is lower)": "too close to tell, as a value is within 0.05 eV of zero", "binding per atom, against lone adatoms": "the methods disagree"}, "changes_of_form": ["In rev-vdW-DF2 the heaped cluster reacted with the surface."], "structures_in_r²SCAN+rVV10": {"surface_cell_ang": [[11.31, 0.0], [0.0, 11.31]], "flat": {"shape": "planar", "raised_atoms": 0, "distances_between_neighbours_ang": [2.39, 2.39, 2.39, 2.4, 2.54], "each_atom's_nearest_in_the_slab_ang": ["Ge 2.42, Ge 2.44, Ge 2.53", "Ge 2.51, Ge 2.51", "Ge 2.42, Ge 2.44, Ge 2.54", "Ge 2.56, Ge 2.56"], "heights_over_the_clean_slab's_highest_atom_but_H_ang": [0.53, 0.48, 0.54, 0.34], "largest_move_of_a_slab_atom_but_H_ang": 1.0, "bader_charge_e": 0.42, "atoms'_Hirshfeld_moments_muB": [0.0, 0.0, 0.0, 0.0], "moment_of_the_cell_muB": 0.0, "highest_filled_and_lowest_empty_level_on_the_mesh_from_the_vacuum_eV": [-4.88, -4.35], "binding_within_the_cluster_lifted_off_and_frozen_eV": 6.49, "binding_of_that_frozen_cluster_to_the_slab_eV": 7.04, "distance_to_its_periodic_image_ang": 8.9, "atoms_from_its_middle_ang": ["Cu 0.90 -0.90 0.06", "Cu -1.43 -1.43 0.01", "Cu -0.90 0.90 0.06", "Cu 1.43 1.43 -0.13"], "nearest_slab_atoms_ang": ["Ge -0.39 3.14 -0.69", "Ge 3.15 -0.39 -0.67", "Ge -3.04 0.26 -0.92", "Ge 0.25 -3.04 -0.92", "Ge 1.54 -1.40 -2.33", "Ge -1.41 1.53 -2.34"]}, "heaped": {"shape": "three-dimensional", "raised_atoms": 1, "distances_between_neighbours_ang": [2.42, 2.51, 2.69], "each_atom's_nearest_in_the_slab_ang": ["Ge 2.43, Ge 2.50, Ge 2.50, Ge 2.53, Ge 2.59, Ge 2.63", "Ge 2.40, Ge 2.48, Ge 2.56, Ge 2.58, Ge 2.61, Ge 2.66", "Ge 2.46, Ge 2.47", "Ge 2.34, Ge 2.37, Ge 2.53"], "heights_over_the_clean_slab's_highest_atom_but_H_ang": [-1.95, -1.84, 0.32, 0.68], "largest_move_of_a_slab_atom_but_H_ang": 1.21, "bader_charge_e": 0.3, "atoms'_Hirshfeld_moments_muB": [0.0, 0.0, 0.0, 0.0], "moment_of_the_cell_muB": 0.0, "highest_filled_and_lowest_empty_level_on_the_mesh_from_the_vacuum_eV": [-4.85, -4.31], "binding_within_the_cluster_lifted_off_and_frozen_eV": 4.84, "binding_of_that_frozen_cluster_to_the_slab_eV": 8.43, "distance_to_its_periodic_image_ang": 7.1, "atoms_from_its_middle_ang": ["Cu -0.53 -0.18 -1.25", "Cu -2.42 1.73 -1.14", "Cu 0.28 -0.89 1.01", "Cu 2.66 -0.66 1.38"], "nearest_slab_atoms_ang": ["Ge 4.69 0.13 0.52", "Ge 1.87 -2.65 0.38", "Ge -1.61 0.68 0.86", "Ge 0.15 2.13 -0.89", "Ge -1.25 3.43 -2.52", "Ge -2.89 -0.87 -0.86", "Ge 1.59 0.59 -2.33", "Ge 3.02 -0.97 -1.11", "Ge -4.28 0.56 -2.44", "Ge -3.70 2.82 0.82", "Ge -1.44 -2.37 -2.29", "Ge 0.06 -0.87 -3.72", "Ge -2.77 1.97 -3.84", "Ge -2.79 4.55 -0.84", "Ge -5.49 1.94 -0.78"]}}, "states_in_HSE06+D3(BJ)": {"flat": {"moment_of_the_cell_muB": 0.0, "highest_filled_and_lowest_empty_level_on_the_mesh_from_the_vacuum_eV": [-4.93, -4.12]}, "heaped": {"moment_of_the_cell_muB": 0.0, "highest_filled_and_lowest_empty_level_on_the_mesh_from_the_vacuum_eV": [-4.93, -4.07]}, "clean slab": {"band_edges_from_the_vacuum_on_a_2x2_mesh_through_Gamma_eV": [-5.05, -4.41]}, "D3's_part_of_heaped_less_flat_which_can_jump_with_coordination_eV": -0.24}, "lone_adatom": {"binding_against_the_free_atom_eV": {"r²SCAN+rVV10": 3.45, "PBEsol": 3.59, "rev-vdW-DF2": 3.08, "HSE06+D3(BJ)": 2.83}, "in_r²SCAN+rVV10": {"each_atom's_nearest_in_the_slab_ang": ["Ge 2.44, Ge 2.44, Ge 2.46, Ge 2.46, Ge 2.47, Ge 2.47"], "heights_over_the_clean_slab's_highest_atom_but_H_ang": [-2.21], "largest_move_of_a_slab_atom_but_H_ang": 0.43, "bader_charge_e": -0.01, "atoms'_Hirshfeld_moments_muB": [0.1], "moment_of_the_cell_muB": 1.0, "highest_filled_and_lowest_empty_level_on_the_mesh_from_the_vacuum_eV": [-4.81, -4.52]}}, "free_atom's_unpaired_electrons": {"r²SCAN+rVV10": 1.0, "PBEsol": 1.0, "rev-vdW-DF2": 1.0, "HSE06+D3(BJ)": 1.0}, "bulk_metal_cohesive_energy_eV": {"r²SCAN+rVV10": 4.14, "PBEsol": 4.08, "rev-vdW-DF2": 3.6}, "clean_slab_in_r²SCAN+rVV10": {"band_edges_from_the_vacuum_on_a_2x2_mesh_through_Gamma_eV": [-4.95, -4.65]}, "other_runs": "Those of the lone adatom, the clean slab and the other references are in this pair's record of two atoms, and each smaller cluster's in its own.", "notes_on_the_results": {"doubts": ["The lone adatom lies 2.2 Å below the slab's highest atom but H, and so in the surface or a hollow of it.", "Under the heaped cluster of 3, a slab atom over 4.5 Å away moved by 0.5 Å, so its energy may include a change of the surface itself.", "An atom of the heaped cluster of 3 lies 2.0 Å below the slab's highest atom but H, and so in the surface or a hollow of it.", "Under the heaped cluster, a slab atom over 4.5 Å away moved by 0.4 Å, so its energy may include a change of the surface itself.", "An atom of the heaped cluster lies 1.9 Å below the slab's highest atom but H, and so in the surface or a hollow of it.", "In r²SCAN+rVV10 the lone adatom has sunk into the surface, while 4 of the 4 atoms of the cluster that the energies use lie over 1.5 Å higher. So its bindings against lone adatoms include the cost of bringing those up, and don't say how atoms bind when they meet on top of the surface.", "The lowest clusters of 2 and 3 lie at another depth than this size's, by over 1.5 Å. So a binding that counts from such a one includes a change of place, and can be large and of either sign."]}, "run_times": ["relaxations with a learned potential, and not DFT, 5 runs (76 atoms): 1 to 12 s each on one shared H100.", "search for a cluster's structures on the learned potential PET-MAD-S v1.6.0 (76 atoms): 295 s on 8 vCPUs (AMD EPYC).", "search for a cluster's structures on the learned potential PET-OMat-S v1.0.0 (76 atoms): 251 s on 8 vCPUs (AMD EPYC).", "r²SCAN+rVV10 points of a first look at a cluster, in the DFT code, 7 runs (76 atoms): 88 to 194 s each on 8 vCPUs (AMD EPYC).", "r²SCAN+rVV10 points of a first look at a cluster (first steps chosen on PET-MAD-S v1.6.0, corrected to them), in the DFT code, 11 runs (76 atoms): 96 to 396 s each on 8 vCPUs (AMD EPYC, Intel Xeon).", "r²SCAN+rVV10 points of a first look at a cluster (first steps chosen on PET-OMat-S v1.0.0, corrected to them), in the DFT code, 14 runs (76 atoms): 95 to 280 s each on 8 vCPUs (AMD EPYC, Intel Xeon).", "r²SCAN+rVV10 points that relax a cluster (first steps chosen on PET-MAD-S v1.6.0, corrected to them), in the DFT code, 3 runs (76 atoms): 33 to 297 s each on 8 vCPUs (AMD EPYC, Intel Xeon).", "r²SCAN+rVV10 points that relax a cluster (first steps chosen on PET-OMat-S v1.0.0, corrected to them), in the DFT code, 4 runs (76 atoms): 29 to 79 s each on 8 vCPUs (AMD EPYC, Intel Xeon).", "r²SCAN+rVV10 points that relax a cluster, with the search for lower states (first steps chosen on PET-OMat-S v1.0.0, corrected to them), in the DFT code, 3 runs (76 atoms): 563 to 600 s each on 16 vCPUs (Intel Xeon).", "search for a cluster's structures at the lone adatom's depth, on the learned potential PET-MAD-S v1.6.0, 3 runs (76 atoms): 87 to 126 s each on 16 vCPUs (AMD EPYC, Intel Xeon).", "search for a cluster's structures at the lone adatom's depth, on the learned potential PET-OMat-S v1.0.0, 3 runs (76 atoms): 76 to 151 s each on 16 vCPUs (AMD EPYC, Intel Xeon).", "r²SCAN+rVV10 points of a first look at a cluster (first steps chosen on PET-MAD-S v1.6.0, corrected to them), in the DFT code, 6 runs (76 atoms): 18 to 25 s each on one H100.", "r²SCAN+rVV10 points of a first look at a cluster (first steps chosen on PET-OMat-S v1.0.0, corrected to them), in the DFT code, 8 runs (76 atoms): 17 to 22 s each on one H100.", "r²SCAN+rVV10 points that relax a cluster (first steps chosen on PET-OMat-S v1.0.0, corrected to them), in the DFT code (76 atoms): 22 s on one H100.", "PBEsol points that relax a cluster, with the search for lower states (first steps chosen on PET-OMat-S v1.0.0, corrected to them), in the DFT code, 2 runs (76 atoms): 188 to 269 s each on 16 vCPUs (AMD EPYC, Intel Xeon).", "rev-vdW-DF2 points that relax a cluster, with the search for lower states (first steps chosen on PET-OMat-S v1.0.0, corrected to them), in the DFT code, 2 runs (76 atoms): 242 to 359 s each on 16 vCPUs (Intel Xeon).", "HSE06+D3(BJ) single point of a cluster on its slab, with the search for lower states, in the DFT code, 2 runs (76 atoms): 53 to 66 s each on one H200.", "r²SCAN+rVV10 single points of a cluster lifted off its slab, with the search for lower states, in the DFT code, 2 runs (4 atoms): 56 to 57 s each on 8 vCPUs (AMD EPYC).", "r²SCAN+rVV10 points that relax a cluster, with the search for lower states, in the DFT code, 2 runs (76 atoms): 34 to 56 s each on one H100."]}